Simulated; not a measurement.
{"material": "I4/m Ti₅Se₄(110) on Pn-3m SiC₂N₄(100)", "family": "metals on semiconductors and insulators", "design": {"substrate": "SiC2N4", "film": "Ti5Se4", "fit": 1}, "method": "One abrupt interface between two stoichiometric slabs in vacuum, at 0 K, with the film strained to the substrate. Indices are on the axes of each space group's standard setting. Each crystal was relaxed beforehand in r²SCAN+rVV10 in VASP. The learned potential PET-MAD ranked its faces and endings, and with D3 chose the arrangement, and but for magnetic metals and some other magnets set the film's thinning and inner displacements and each slab's far face, which DFT holds as they are. r²SCAN+rVV10 in our DFT code (PAW, 480 eV, dipole correction) relaxed up to 6 Å on each side of the interface, and the same atoms of each slab alone, for up to three pairs of endings. The values are those of the pair with the highest work of separation less the cost of its two cuts, which is the potential's less what the bare slabs gain in DFT. Band edges are those of the unstrained bulk crystals in HSE06, plus any spin–orbit shift from r²SCAN in VASP, lined up by the atoms' potentials in each slab's middle, and followed to the interface along any field there.", "check_against_measurements": {"summary": "The barriers were compared with published measurements on 249 pairs, whatever face was measured and with a pair's two barriers related by its measured gap, and were 0.45 eV off for electrons and 0.53 for holes (root mean square), with the largest misses on wide gaps. Their differences between two substrates under one metal beat predicting none, though for electrons only narrowly without the gaps of over 5 eV, but those between two metals on one substrate didn't: they were 0.44 eV off against 0.38, though 70% of those measured at 0.2 eV or more had the right sign. The works were compared with those of 62 pairs, mostly from liquid drops on ceramics or glass and then raised by 28% (the median by which the solid metals' calculated surface energies exceed their liquids' measured surface tensions), and were 0.76 J/m² too high on average, most of all on nitrides, SiC and diamond, and their differences were worse than predicting none (1.04 against 0.54 J/m²). The dipole is unchecked. Where two metals' barriers were calculated to differ by 0.65 eV or more, the measured difference was typically a third of that, so a ranking of metals is the calculation's, and may not hold in real contacts. The 25 electron barriers that were calculated at 0.6 eV or less, with 1.5 eV or more for holes, were 0.5 eV too low on average. About a fifth of the library was added after this comparison: most of its magnets, ordered alloys and semimetals, every crystal of over 24 atoms, and those with Pr, Nd or a noble gas. Eleven electron barriers with those metals, seven of them Cr's, were then 0.77 eV off, or 0.43 without Cr on BN, which was 2.2 eV too low. Three more were stopped unfinished.", "properties": {"electron barrier": {"bar": "missed, with an error in a change of substrate of 0.63 eV, against a bar of 0.40 and 1.31 for predicting no change", "least_change_taken_as_resolved": "0.65 eV"}, "hole barrier": {"bar": "missed, with an error in a change of substrate of 0.80 eV, against a bar of 0.40 and 1.71 for predicting no change", "least_change_taken_as_resolved": "0.8 eV"}}, "failed": {"a barrier's change between two metals on one substrate": "an error of 0.44 eV, against a bar of 0.40 and 0.38 for predicting no change", "work of separation": "an error in a change of 1.04 J/m², against a bar of 0.45 and 0.54 for predicting no change"}}, "known_limit": "Against measurements of liquid metals on crystals with a gap, this method's works of separation did worse than predicting no change. They are those of ideal, clean faces, and can be many times the measured ones, above all on diamond, SiC and nitrides.", "warnings": ["Nothing tests how far the two crystals would react in time, or whether this interface could be grown. Other faces, endings or oxygen contents can give very different values."], "caution": "Some of these results are doubtful; see the notes after them.", "substrate": {"formula": "SiC2N4", "space_group": "Pn-3m", "lattice_lengths_A": [6.639, 6.639, 6.639], "face": "(100)", "cells_in_the_ending": 1, "outer_planes_before_relaxing": "N, C at 0.7 Å, N at 1.4 Å, Si at 2.4 Å (the cut goes through a plane of N₂, and leaves it partly filled, with N)", "on_the_relaxed_bare_face": "each element's outermost atom lies at a depth of 0.0 Å for N, 0.1 Å for C and 1.0 Å for Si", "hse06_gap_eV": 5.56, "r2scan_rvv10_gap_without_spin_orbit_coupling_eV": 4.79, "spin_orbit_coupling_included": false, "bare_ionisation_energy_eV": 8.52, "bare_electron_affinity_eV": 2.96}, "film": {"formula": "Ti5Se4", "space_group": "I4/m", "lattice_lengths_A": [9.658, 9.658, 3.485], "face": "(110)", "cells_in_the_ending": 1, "outer_planes_before_relaxing": "TiSe, Se at 0.8 Å, Ti at 1.8 Å, Ti at 2.3 Å", "on_the_relaxed_bare_face": "each element's outermost atom lies at a depth of 0.0 Å for Se and 0.2 Å for Ti", "note": "The lattice lengths are the unstrained crystal's, and the bare levels the strained film's.", "bare_work_function_eV": 3.51}, "fit": "4 cells of Ti₅Se₄(110) on 2 of SiC₂N₄(100), with [001] along [010], in 88.2 Å² and 156 atoms; the film is strained by −2.8% and −4.7% in the plane and +2.5% along its normal", "values": {"electron_barrier_eV": 2.35, "hole_barrier_eV": 3.21, "work_of_separation_J_per_m2": 0.79, "shortest_distance_across_A": 2.01, "interface_dipole_eV": -1.8}, "standard_errors": {}, "definitions": {"electron_barrier_eV": "The substrate's conduction edge less the Fermi level.", "hole_barrier_eV": "The Fermi level less the substrate's valence edge.", "work_of_separation_J_per_m2": "The energy to part the interface into two relaxed slabs, with the film still strained.", "shortest_distance_across_A": "The shortest distance between an atom of the substrate and one of the film.", "interface_dipole_eV": "How far joining raises the film's levels against the substrate's, from where a common vacuum level puts them."}, "search": ["the learned potential PET-MAD, with D3's dispersion, relaxed 32 placings, and has a work of separation of 0.97 J/m² for this one", "SiC₂N₄ ends, before relaxing and in one cell of its face, in N, C at 0.7 Å, N at 1.4 Å, Si at 2.4 Å (the cut goes through a plane of N₂, and leaves it partly filled, with N)", "Ti₅Se₄ ends, before relaxing and in one cell of its face, in TiSe, Se at 0.8 Å, Ti at 1.8 Å, Ti at 2.3 Å"], "other_endings": [], "bonding": "shortest distance across 2.01 Å (Ti–N, the film's atom first); contacts within 1.17 times their covalent radii and 0.7 Å of both atoms' shortest: Ti–N 3.4 per nm² at 2.01–2.25 Å, Se–Si 2.3 per nm² at 2.39–2.45 Å, Ti–C 1.1 per nm² at 2.75 Å", "structure": {"cell_A": [[6.639, 0.0, 0.0], [0.0, 13.279, 0.0], [0.0, 0.0, 44.8]], "symbols": "N C N Si N N C C N N Si N N C C N N Si N N C C N N Si N N C C N N Si N N C C N N Si N C N N C N Si N N C C N N Si N N C C N N Si N N C C N N Si N N C C N N Si N N C C N N Si N C N Se Ti Se Ti Ti Ti Se Ti Se Se Ti Se Ti Ti Ti Se Ti Se Se Ti Se Ti Ti Ti Se Ti Se Se Ti Se Ti Ti Ti Se Ti Se Se Ti Se Ti Ti Ti Se Ti Se Se Ti Se Ti Ti Ti Se Ti Se Se Ti Se Ti Ti Ti Se Ti Se Se Ti Se Ti Ti Ti Se Ti Se", "substrate_atoms": 84, "positions_from_the_learned_potential_A": [[6.24, 0.36, 6.58], [5.95, 1.15, 7.4], [5.71, 2.08, 8.28], [4.48, 2.37, 9.24], [3.15, 1.41, 9.48], [4.38, 3.8, 10.11], [2.1, 1.26, 10.07], [5.12, 4.76, 10.25], [1.05, 1.08, 10.62], [5.75, 5.76, 10.43], [0.05, 0.04, 11.51], [5.67, 0.97, 12.44], [0.97, 5.67, 12.44], [4.98, 1.66, 13.13], [1.66, 4.98, 13.13], [4.29, 2.35, 13.82], [2.35, 4.29, 13.82], [3.32, 3.32, 14.79], [2.35, 2.35, 15.76], [4.29, 4.29, 15.76], [1.66, 1.66, 16.45], [4.98, 4.98, 16.45], [0.97, 0.97, 17.14], [5.67, 5.67, 17.14], [0.0, 0.0, 18.11], [5.67, 0.97, 19.08], [0.97, 5.67, 19.08], [4.98, 1.66, 19.77], [1.66, 4.98, 19.77], [4.29, 2.35, 20.46], [2.35, 4.29, 20.46], [3.16, 3.17, 21.37], [2.08, 2.07, 22.06], [3.93, 4.03, 22.63], [1.29, 1.36, 22.58], [4.33, 5.08, 23.05], [0.41, 0.68, 23.09], [4.72, 6.16, 23.49], [0.32, 12.69, 24.17], [0.35, 4.83, 24.27], [1.23, 4.06, 24.6], [2.04, 3.22, 24.92], [6.24, 7.0, 6.58], [5.95, 7.78, 7.4], [5.71, 8.72, 8.28], [4.48, 9.01, 9.24], [3.15, 8.05, 9.48], [4.38, 10.44, 10.11], [2.1, 7.9, 10.07], [5.12, 11.4, 10.25], [1.05, 7.72, 10.62], [5.75, 12.4, 10.43], [0.05, 6.68, 11.51], [5.67, 7.61, 12.44], [0.97, 12.31, 12.44], [4.98, 8.3, 13.13], [1.66, 11.62, 13.13], [4.29, 8.99, 13.82], [2.35, 10.92, 13.82], [3.32, 9.96, 14.79], [2.35, 8.99, 15.76], [4.29, 10.92, 15.76], [1.66, 8.3, 16.45], [4.98, 11.62, 16.45], [0.97, 7.61, 17.14], [5.67, 12.31, 17.14], [0.0, 6.64, 18.11], [5.67, 7.61, 19.08], [0.97, 12.31, 19.08], [4.98, 8.3, 19.77], [1.66, 11.62, 19.77], [4.29, 8.99, 20.46], [2.35, 10.92, 20.46], [3.2, 9.84, 21.39], [2.08, 8.79, 22.14], [4.11, 10.64, 22.59], [1.32, 8.15, 22.82], [4.79, 11.31, 23.3], [0.53, 7.53, 23.52], [5.43, 11.97, 24.11], [6.25, 6.33, 24.2], [1.56, 11.55, 23.98], [1.94, 10.57, 24.6], [2.37, 9.56, 25.12], [2.35, 3.44, 38.22], [2.35, 8.21, 37.98], [4.01, 6.4, 37.48], [4.01, 4.14, 36.38], [2.35, 1.97, 35.92], [2.35, 6.45, 35.5], [2.35, 4.17, 34.4], [4.01, 2.4, 33.64], [4.01, 7.11, 33.64], [4.0, 3.44, 31.31], [4.02, 8.15, 31.28], [2.37, 6.41, 30.46], [2.39, 4.12, 29.46], [4.01, 1.97, 29.02], [4.09, 6.45, 28.51], [4.02, 4.13, 27.44], [2.25, 2.39, 26.73], [2.38, 7.0, 26.71], [0.69, 10.08, 38.22], [0.69, 1.57, 37.98], [2.35, 13.04, 37.48], [2.35, 10.78, 36.38], [0.69, 8.61, 35.92], [0.69, 13.09, 35.5], [0.69, 10.81, 34.4], [2.35, 9.04, 33.64], [2.35, 0.47, 33.64], [2.36, 10.08, 31.28], [2.33, 1.51, 31.28], [0.66, 13.04, 30.49], [0.61, 10.74, 29.46], [2.38, 8.58, 28.93], [2.28, 13.18, 28.51], [2.37, 10.88, 27.68], [0.92, 9.05, 26.71], [0.63, 0.38, 26.35], [5.67, 3.44, 38.22], [5.67, 8.21, 37.98], [0.69, 6.4, 37.48], [0.69, 4.14, 36.38], [5.67, 1.97, 35.92], [5.67, 6.45, 35.5], [5.67, 4.17, 34.4], [0.69, 2.4, 33.64], [0.69, 7.11, 33.64], [0.69, 3.46, 31.32], [0.7, 8.15, 31.28], [5.68, 6.41, 30.52], [5.62, 4.12, 29.47], [0.66, 1.98, 29.08], [0.65, 6.5, 28.52], [0.67, 4.16, 27.6], [5.73, 2.33, 26.94], [5.72, 7.21, 26.42], [4.01, 10.08, 38.22], [4.01, 1.57, 37.98], [5.67, 13.04, 37.48], [5.67, 10.78, 36.38], [4.01, 8.61, 35.92], [4.01, 13.09, 35.5], [4.01, 10.81, 34.4], [5.67, 9.04, 33.64], [5.67, 0.47, 33.64], [5.68, 10.07, 31.32], [5.66, 1.52, 31.31], [4.01, 13.05, 30.45], [4.1, 10.74, 29.46], [5.68, 8.61, 29.0], [5.7, 13.1, 28.46], [5.68, 10.72, 27.37], [3.8, 9.08, 26.64], [3.97, 0.55, 26.68]], "relaxed_positions_A": [[6.24, 0.36, 6.58], [5.95, 1.15, 7.4], [5.71, 2.08, 8.28], [4.48, 2.37, 9.24], [3.15, 1.41, 9.48], [4.38, 3.8, 10.11], [2.1, 1.26, 10.07], [5.12, 4.76, 10.25], [1.05, 1.08, 10.62], [5.75, 5.76, 10.43], [0.05, 0.04, 11.51], [5.67, 0.97, 12.44], [0.97, 5.67, 12.44], [4.98, 1.66, 13.13], [1.66, 4.98, 13.13], [4.29, 2.35, 13.82], [2.35, 4.29, 13.82], [3.32, 3.32, 14.79], [2.35, 2.35, 15.76], [4.29, 4.29, 15.76], [1.66, 1.66, 16.45], [4.98, 4.98, 16.45], [0.97, 0.97, 17.14], [5.67, 5.67, 17.14], [0.0, 0.0, 18.11], [5.67, 0.97, 19.08], [0.97, 5.67, 19.08], [4.98, 1.66, 19.77], [1.66, 4.98, 19.77], [4.29, 2.35, 20.46], [2.35, 4.29, 20.46], [3.16, 3.16, 21.4], [2.06, 2.02, 21.97], [3.93, 3.96, 22.67], [1.3, 1.32, 22.57], [4.36, 5.0, 23.09], [0.47, 0.61, 23.1], [4.79, 6.05, 23.54], [0.28, 12.65, 24.23], [0.8, 5.28, 24.03], [1.27, 4.23, 24.46], [1.76, 3.21, 24.85], [6.24, 7.0, 6.58], [5.95, 7.78, 7.4], [5.71, 8.72, 8.28], [4.48, 9.01, 9.24], [3.15, 8.05, 9.48], [4.38, 10.44, 10.11], [2.1, 7.9, 10.07], [5.12, 11.4, 10.25], [1.05, 7.72, 10.62], [5.75, 12.4, 10.43], [0.05, 6.68, 11.51], [5.67, 7.61, 12.44], [0.97, 12.31, 12.44], [4.98, 8.3, 13.13], [1.66, 11.62, 13.13], [4.29, 8.99, 13.82], [2.35, 10.92, 13.82], [3.32, 9.96, 14.79], [2.35, 8.99, 15.76], [4.29, 10.92, 15.76], [1.66, 8.3, 16.45], [4.98, 11.62, 16.45], [0.97, 7.61, 17.14], [5.67, 12.31, 17.14], [0.0, 6.64, 18.11], [5.67, 7.61, 19.08], [0.97, 12.31, 19.08], [4.98, 8.3, 19.77], [1.66, 11.62, 19.77], [4.29, 8.99, 20.46], [2.35, 10.92, 20.46], [3.18, 9.81, 21.41], [2.05, 8.72, 22.06], [4.06, 10.59, 22.62], [1.16, 8.29, 22.74], [4.72, 11.32, 23.29], [0.21, 7.9, 23.4], [5.34, 12.05, 24.05], [6.3, 6.49, 24.18], [1.42, 11.43, 23.95], [1.92, 10.5, 24.57], [2.44, 9.54, 25.1], [2.33, 3.5, 38.28], [2.33, 8.26, 38.04], [3.99, 6.46, 37.54], [3.99, 4.2, 36.43], [2.33, 2.03, 35.97], [2.33, 6.51, 35.56], [2.33, 4.23, 34.46], [3.99, 2.46, 33.69], [3.99, 7.17, 33.7], [3.97, 3.42, 31.31], [3.98, 8.15, 31.3], [2.35, 6.39, 30.5], [2.37, 4.12, 29.43], [3.97, 1.97, 29.01], [4.07, 6.43, 28.53], [3.99, 4.11, 27.4], [2.15, 2.42, 26.66], [2.37, 6.99, 26.74], [0.67, 10.14, 38.28], [0.67, 1.62, 38.04], [2.33, 13.1, 37.54], [2.33, 10.84, 36.43], [0.67, 8.66, 35.97], [0.67, 13.15, 35.56], [0.67, 10.87, 34.46], [2.33, 9.1, 33.69], [2.33, 0.53, 33.7], [2.34, 10.08, 31.27], [2.31, 1.5, 31.3], [0.64, 13.02, 30.52], [0.6, 10.72, 29.44], [2.36, 8.58, 28.95], [2.23, 13.17, 28.5], [2.36, 10.87, 27.64], [0.9, 9.04, 26.67], [0.61, 0.35, 26.39], [5.65, 3.5, 38.28], [5.65, 8.26, 38.04], [0.67, 6.46, 37.54], [0.67, 4.2, 36.43], [5.65, 2.03, 35.97], [5.65, 6.51, 35.56], [5.65, 4.23, 34.46], [0.67, 2.46, 33.69], [0.67, 7.17, 33.7], [0.66, 3.45, 31.31], [0.69, 8.14, 31.3], [5.65, 6.39, 30.56], [5.59, 4.11, 29.44], [0.64, 1.98, 29.06], [0.62, 6.51, 28.56], [0.63, 4.2, 27.57], [5.77, 2.34, 26.9], [5.71, 7.2, 26.45], [3.99, 10.14, 38.28], [3.99, 1.62, 38.04], [5.65, 13.1, 37.54], [5.65, 10.84, 36.43], [3.99, 8.66, 35.97], [3.99, 13.15, 35.56], [3.99, 10.87, 34.46], [5.65, 9.1, 33.69], [5.65, 0.53, 33.7], [5.66, 10.06, 31.33], [5.63, 1.5, 31.32], [3.98, 13.03, 30.47], [4.09, 10.72, 29.45], [5.65, 8.6, 29.0], [5.7, 13.07, 28.47], [5.67, 10.7, 27.34], [3.83, 9.06, 26.6], [3.94, 0.59, 26.69]], "largest_force_eV_per_A": 0.058}, "notes_on_the_results": {"warnings": ["Alone, the slab of SiC₂N₄ has states deep in its gap, as a face that isn't fully reconstructed does. Its bare levels, the dipole and the work may therefore be far from a real surface's, and so may the line-up where the crystals hardly bond.", "The joined cell has rearranged, moving an atom of N in SiC₂N₄ by 2.6 Å, and another search could end elsewhere.", "Alone, the slab of SiC₂N₄ has rearranged, moving an atom of N by 3.6 Å. Its bare levels are that slab's, and the work is measured against it."]}, "run_times": ["structure search with the learned potential PET-MAD and D3 (156 atoms): 612 s on 16 vCPUs (Intel Xeon).", "r²SCAN+rVV10 potentials and edges of a bulk crystal in our DFT code (14 atoms): 5 s on 16 vCPUs (AMD EPYC).", "HSE06 band edges of a bulk crystal in our DFT code (14 atoms): 7 s on 16 vCPUs (AMD EPYC).", "r²SCAN+rVV10 relaxation of a slab in our DFT code, 3 runs (72 to 156 atoms): 157 to 867 s each on 16 vCPUs (Intel Xeon).", "r²SCAN+rVV10 single point of a slab in our DFT code (156 atoms): 212 s on 60 vCPUs (Intel Xeon).", "r²SCAN+rVV10 single point of a slab in our DFT code, 2 runs (72 to 84 atoms): 65 to 174 s each on 16 vCPUs (AMD EPYC, Intel Xeon)."]}